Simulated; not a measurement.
{"material": "P6₃22 Ni₃N(10-11) on F-43m AlSb(110)", "family": "metals on semiconductors and insulators", "design": {"substrate": "AlSb", "film": "Ni3N", "fit": 1}, "method": "One abrupt interface between two stoichiometric slabs in vacuum, at 0 K, with the film strained to the substrate. Indices are on the axes of each space group's standard setting. Each crystal was relaxed beforehand in r²SCAN+rVV10 in VASP. The learned potential PET-MAD ranked its faces and endings, and with D3 chose the arrangement, and but for magnetic metals and some other magnets set the film's thinning and inner displacements and each slab's far face, which DFT holds as they are. r²SCAN+rVV10 in our DFT code (PAW, 480 eV, dipole correction) relaxed up to 6 Å on each side of the interface, and the same atoms of each slab alone, for up to three pairs of endings. The values are those of the pair with the highest work of separation less the cost of its two cuts, which is the potential's less what the bare slabs gain in DFT. Band edges are those of the unstrained bulk crystals in HSE06, plus any spin–orbit shift from r²SCAN in VASP, lined up by the atoms' potentials in each slab's middle, and followed to the interface along any field there.", "check_against_measurements": {"summary": "The barriers were compared with published measurements on 249 pairs, whatever face was measured and with a pair's two barriers related by its measured gap, and were 0.45 eV off for electrons and 0.53 for holes (root mean square), with the largest misses on wide gaps. Their differences between two substrates under one metal beat predicting none, though for electrons only narrowly without the gaps of over 5 eV, but those between two metals on one substrate didn't: they were 0.44 eV off against 0.38, though 70% of those measured at 0.2 eV or more had the right sign. The works were compared with those of 62 pairs, mostly from liquid drops on ceramics or glass and then raised by 28% (the median by which the solid metals' calculated surface energies exceed their liquids' measured surface tensions), and were 0.76 J/m² too high on average, most of all on nitrides, SiC and diamond, and their differences were worse than predicting none (1.04 against 0.54 J/m²). The dipole is unchecked. Where two metals' barriers were calculated to differ by 0.65 eV or more, the measured difference was typically a third of that, so a ranking of metals is the calculation's, and may not hold in real contacts. The 25 electron barriers that were calculated at 0.6 eV or less, with 1.5 eV or more for holes, were 0.5 eV too low on average. About a fifth of the library was added after this comparison: most of its magnets, ordered alloys and semimetals, every crystal of over 24 atoms, and those with Pr, Nd or a noble gas. Eleven electron barriers with those metals, seven of them Cr's, were then 0.77 eV off, or 0.43 without Cr on BN, which was 2.2 eV too low. Three more were stopped unfinished.", "properties": {"electron barrier": {"bar": "missed, with an error in a change of substrate of 0.63 eV, against a bar of 0.40 and 1.31 for predicting no change", "least_change_taken_as_resolved": "0.65 eV"}, "hole barrier": {"bar": "missed, with an error in a change of substrate of 0.80 eV, against a bar of 0.40 and 1.71 for predicting no change", "least_change_taken_as_resolved": "0.8 eV"}}, "failed": {"a barrier's change between two metals on one substrate": "an error of 0.44 eV, against a bar of 0.40 and 0.38 for predicting no change", "work of separation": "an error in a change of 1.04 J/m², against a bar of 0.45 and 0.54 for predicting no change"}}, "known_limit": "Against measurements of liquid metals on crystals with a gap, this method's works of separation did worse than predicting no change. They are those of ideal, clean faces, and can be many times the measured ones, above all on diamond, SiC and nitrides. Our DFT code often warns that a k-mesh, which is shifted off Γ, lacks the crystal's symmetry. For 107 bulk crystals with that warning, the HSE06 gaps were within 0.1 eV of VASP's. Its effect on the slabs is untested.", "warnings": ["Nothing tests how far the two crystals would react in time, or whether this interface could be grown. Other faces, endings or oxygen contents can give very different values."], "caution": "Some of these results are doubtful; see the notes after them.", "substrate": {"formula": "AlSb", "space_group": "F-43m", "lattice_lengths_A": [6.165, 6.165, 6.165], "face": "(110)", "cells_in_the_ending": 1, "outer_planes_before_relaxing": "AlSb, AlSb at 2.2 Å", "on_the_relaxed_bare_face": "each element's outermost atom lies at a depth of 0.0 Å for Sb and 0.8 Å for Al", "hse06_gap_eV": 1.55, "r2scan_rvv10_gap_without_spin_orbit_coupling_eV": 1.45, "spin_orbit_coupling_included": true, "bare_ionisation_energy_eV": 5.07, "bare_electron_affinity_eV": 3.52}, "film": {"formula": "Ni3N", "space_group": "P6_322", "lattice_lengths_A": [4.57, 4.57, 4.228], "face": "(10-11)", "cells_in_the_ending": 1, "outer_planes_before_relaxing": "Ni, Ni at 0.5 Å, Ni at 1.0 Å, NiN at 1.6 Å", "on_the_relaxed_bare_face": "each element's outermost atom lies at a depth of 0.0 Å for Ni and 1.4 Å for N", "note": "The lattice lengths are the unstrained crystal's, and the bare levels the strained film's.", "bare_work_function_eV": 4.45}, "fit": "4 cells of Ni₃N(10-11) on 4 of AlSb(110), with [11-2-3] along [001], in 107.5 Å² and 216 atoms; the film is strained by +3.0% and −1.5% in the plane and −0.5% along its normal", "values": {"electron_barrier_eV": 0.82, "hole_barrier_eV": 0.73, "work_of_separation_J_per_m2": 2.83, "shortest_distance_across_A": 2.34, "interface_dipole_eV": 0.11}, "standard_errors": {}, "definitions": {"electron_barrier_eV": "The substrate's conduction edge less the Fermi level.", "hole_barrier_eV": "The Fermi level less the substrate's valence edge.", "work_of_separation_J_per_m2": "The energy to part the interface into two relaxed slabs, with the film still strained.", "shortest_distance_across_A": "The shortest distance between an atom of the substrate and one of the film.", "interface_dipole_eV": "How far joining raises the film's levels against the substrate's, from where a common vacuum level puts them."}, "search": ["the learned potential PET-MAD, with D3's dispersion, relaxed 48 placings of 3 pairs of endings, and has a work of separation of 2.94 J/m² for this one", "AlSb ends, before relaxing and in one cell of its face, in AlSb, AlSb at 2.2 Å", "Ni₃N ends, before relaxing and in one cell of its face, in Ni, Ni at 0.5 Å, Ni at 1.0 Å, NiN at 1.6 Å", "Ni₃N is chiral, and the search may have laid it in either hand"], "other_endings": ["in the same DFT with Ni₃N ending in Ni, Ni at 0.5 Å, NiN at 1.1 Å, NiN at 1.6 Å, which ranks 0.45 J/m² behind: electron barrier 0.94 eV, hole barrier 0.62 eV, dipole +0.00 eV and work of separation 2.27 J/m², with a bare work function of 4.45 eV for Ni₃N and N–Al nearest across (its joined cell's furthest atom, of Al, moved 2.12 Å; less sure, for a rearranged joined cell and the start of a reaction or of mixing)", "in the same DFT with Ni₃N ending in Ni, NiN at 0.6 Å, NiN at 1.1 Å, Ni at 1.4 Å, which ranks 1.13 J/m² behind: electron barrier 1.05 eV, hole barrier 0.50 eV, dipole +0.10 eV and work of separation 1.56 J/m², with a bare work function of 4.66 eV for Ni₃N and N–Al nearest across (its joined cell's furthest atom, of Al, moved 1.35 Å; less sure, for a rearranged joined cell)"], "bonding": "shortest distance across 2.34 Å (Ni–Al, the film's atom first); contacts within 1.17 times their covalent radii and 0.7 Å of both atoms' shortest: Ni–Al 22.3 per nm² at 2.34–2.85 Å, Ni–Sb 21.4 per nm² at 2.49–2.90 Å", "structure": {"cell_A": [[0.0, 6.165, 0.0], [-17.438, 0.0, 0.0], [0.0, 0.0, 48.0]], "symbols": "Al Sb Al Sb Al Sb Al Sb Al Sb Al Sb Al Sb Al Sb Al Sb Al Sb Al Sb Al Sb Al Sb Al Sb Al Sb Al Sb Al Sb Al Sb Al Sb Al Sb Al Sb Al Sb Al Sb Al Sb Al Sb Al Sb Al Sb Al Sb Al Sb Al Sb Al Sb Al Sb Al Sb Al Sb Al Sb Al Sb Al Sb Al Sb Al Sb Al Sb Al Sb Al Sb Al Sb Al Sb Ni N Ni N Ni Ni Ni Ni Ni N Ni N Ni Ni Ni Ni Ni N Ni N Ni Ni Ni Ni Ni N Ni N Ni Ni Ni Ni Ni N Ni N Ni Ni Ni Ni Ni N Ni N Ni Ni Ni Ni Ni N Ni N Ni Ni Ni Ni Ni N Ni N Ni Ni Ni Ni Ni N Ni N Ni Ni Ni Ni Ni N Ni N Ni Ni Ni Ni Ni N Ni N Ni Ni Ni Ni Ni N Ni N Ni Ni Ni Ni Ni N Ni N Ni Ni Ni Ni Ni N Ni N Ni Ni Ni Ni Ni N Ni N Ni Ni Ni Ni Ni N Ni N Ni Ni Ni Ni", "substrate_atoms": 88, "positions_from_the_learned_potential_A": [[-13.08, 0.49, 8.15], [-10.9, 1.73, 7.34], [-10.9, 3.06, 9.67], [-13.08, 4.61, 9.81], [-13.08, 0.02, 11.97], [-10.9, 1.57, 11.92], [-10.9, 3.08, 14.12], [-13.08, 4.62, 14.12], [-13.08, 0.0, 16.3], [-10.9, 1.54, 16.3], [-10.9, 3.08, 18.48], [-13.08, 4.62, 18.48], [-13.08, 0.0, 20.66], [-10.9, 1.54, 20.66], [-10.9, 3.08, 22.84], [-13.08, 4.62, 22.84], [-13.04, 6.06, 25.11], [-10.96, 1.57, 24.98], [-10.92, 3.12, 27.13], [-13.21, 4.64, 27.46], [-11.6, 3.63, 29.7], [-11.46, 0.92, 28.73], [-8.73, 0.49, 8.15], [-6.54, 1.73, 7.34], [-6.54, 3.06, 9.67], [-8.72, 4.61, 9.81], [-8.72, 0.02, 11.97], [-6.54, 1.57, 11.92], [-6.54, 3.08, 14.12], [-8.72, 4.62, 14.12], [-8.72, 0.0, 16.3], [-6.54, 1.54, 16.3], [-6.54, 3.08, 18.48], [-8.72, 4.62, 18.48], [-8.72, 0.0, 20.66], [-6.54, 1.54, 20.66], [-6.54, 3.08, 22.84], [-8.72, 4.62, 22.84], [-8.77, 0.1, 24.91], [-6.53, 1.46, 24.94], [-6.74, 3.13, 26.94], [-8.88, 4.86, 27.15], [-7.24, 4.97, 29.25], [-7.24, 1.99, 29.34], [-4.37, 0.49, 8.15], [-2.18, 1.73, 7.34], [-2.18, 3.06, 9.67], [-4.36, 4.61, 9.81], [-4.36, 0.02, 11.97], [-2.18, 1.57, 11.92], [-2.18, 3.08, 14.12], [-4.36, 4.62, 14.12], [-4.36, 0.0, 16.3], [-2.18, 1.54, 16.3], [-2.18, 3.08, 18.48], [-4.36, 4.62, 18.48], [-4.36, 0.0, 20.66], [-2.18, 1.54, 20.66], [-2.18, 3.08, 22.84], [-4.36, 4.62, 22.84], [-4.31, 6.12, 25.08], [-2.17, 1.55, 25.07], [-1.97, 2.94, 27.34], [-4.5, 4.53, 27.26], [-3.24, 3.55, 29.49], [-2.84, 0.71, 29.29], [-0.01, 0.49, 8.15], [-15.26, 1.73, 7.34], [-15.26, 3.06, 9.67], [-17.44, 4.61, 9.81], [-0.0, 0.02, 11.97], [-15.26, 1.57, 11.92], [-15.26, 3.08, 14.12], [-17.44, 4.62, 14.12], [0.0, 0.0, 16.3], [-15.26, 1.54, 16.3], [-15.26, 3.08, 18.48], [0.0, 4.62, 18.48], [-17.44, 0.0, 20.66], [-15.26, 1.54, 20.66], [-15.26, 3.08, 22.84], [-17.44, 4.62, 22.84], [-0.04, 6.16, 25.01], [-15.22, 1.37, 24.86], [-15.23, 3.04, 26.84], [-17.31, 4.66, 27.23], [-15.96, 5.17, 29.58], [-16.06, 1.85, 29.05], [-16.39, 4.37, 40.66], [-3.02, 4.16, 40.56], [-3.16, 2.4, 40.34], [-0.06, 5.72, 40.19], [-1.37, 4.42, 39.93], [-1.24, 0.79, 39.47], [-4.0, 4.32, 38.98], [-16.86, 5.38, 38.44], [-2.08, 2.77, 38.03], [-2.01, 0.93, 37.78], [-1.94, 5.26, 37.53], [-3.3, 3.98, 37.3], [-4.64, 2.68, 37.05], [-0.1, 3.71, 36.61], [-15.91, 5.71, 36.11], [-2.61, 3.62, 35.61], [-0.94, 5.66, 35.18], [-0.86, 3.83, 34.91], [-5.14, 3.53, 34.69], [-2.14, 0.7, 34.45], [-3.48, 5.56, 34.19], [-3.31, 1.99, 33.79], [-1.67, 3.97, 33.24], [-1.44, 0.37, 32.79], [-4.17, 3.93, 32.19], [-4.1, 2.08, 32.14], [-17.07, 4.9, 31.72], [-0.99, 3.63, 31.51], [-2.37, 2.32, 31.37], [-2.14, 4.99, 30.97], [-4.87, 2.08, 30.43], [-0.72, 3.4, 29.62], [-3.31, 5.91, 40.66], [-7.38, 5.7, 40.56], [-7.52, 3.94, 40.34], [-4.42, 1.1, 40.19], [-5.73, 5.96, 39.93], [-5.6, 2.33, 39.47], [-8.36, 5.86, 38.98], [-3.78, 0.76, 38.44], [-6.44, 4.31, 38.03], [-6.37, 2.47, 37.78], [-6.29, 0.64, 37.53], [-7.65, 5.52, 37.3], [-9.0, 4.22, 37.05], [-4.46, 5.25, 36.61], [-2.83, 1.09, 36.11], [-6.97, 5.16, 35.61], [-5.31, 1.03, 35.18], [-5.22, 5.36, 34.91], [-9.5, 5.06, 34.68], [-6.51, 2.25, 34.45], [-7.85, 0.94, 34.18], [-7.67, 3.52, 33.73], [-6.05, 5.49, 33.26], [-5.83, 1.89, 32.78], [-8.54, 5.44, 32.26], [-8.46, 3.62, 32.07], [-3.94, 0.24, 31.86], [-5.35, 5.2, 31.57], [-6.7, 3.82, 31.26], [-6.63, 0.26, 31.01], [-9.19, 3.71, 30.34], [-4.88, 5.17, 29.75], [-7.67, 1.29, 40.66], [-11.74, 1.08, 40.56], [-11.88, 5.49, 40.34], [-8.78, 2.64, 40.19], [-10.09, 1.33, 39.93], [-9.96, 3.87, 39.47], [-12.72, 1.24, 38.98], [-8.14, 2.3, 38.44], [-10.8, 5.85, 38.03], [-10.73, 4.01, 37.78], [-10.65, 2.18, 37.53], [-12.01, 0.89, 37.3], [-13.36, 5.77, 37.05], [-8.82, 0.63, 36.61], [-7.19, 2.63, 36.11], [-11.33, 0.54, 35.61], [-9.68, 2.57, 35.16], [-9.58, 0.74, 34.92], [-13.85, 0.45, 34.69], [-10.88, 3.81, 34.42], [-12.21, 2.49, 34.19], [-12.05, 5.05, 33.69], [-10.4, 0.84, 33.26], [-10.19, 3.44, 32.74], [-12.89, 0.86, 32.34], [-12.87, 5.23, 31.96], [-8.38, 1.78, 31.83], [-9.71, 0.49, 31.53], [-11.12, 5.39, 31.25], [-10.94, 1.77, 31.04], [-13.49, 5.22, 30.14], [-9.21, 0.09, 29.76], [-12.03, 2.83, 40.66], [-16.1, 2.62, 40.56], [-16.24, 0.86, 40.34], [-13.13, 4.18, 40.19], [-14.45, 2.87, 39.93], [-14.32, 5.41, 39.47], [-17.08, 2.78, 38.98], [-12.5, 3.84, 38.44], [-15.16, 1.22, 38.03], [-15.09, 5.56, 37.78], [-15.01, 3.72, 37.53], [-16.37, 2.43, 37.3], [-0.29, 1.14, 37.05], [-13.18, 2.17, 36.61], [-11.55, 4.17, 36.11], [-15.69, 2.08, 35.61], [-14.02, 4.12, 35.16], [-13.94, 2.28, 34.92], [-0.77, 1.99, 34.69], [-15.22, 5.34, 34.42], [-16.57, 4.05, 34.17], [-16.39, 0.45, 33.75], [-14.8, 2.44, 33.29], [-14.56, 4.99, 32.71], [-17.25, 2.42, 32.28], [-17.18, 0.58, 32.09], [-12.74, 3.38, 31.81], [-14.09, 2.08, 31.64], [-15.45, 0.74, 31.31], [-15.29, 3.34, 30.95], [-0.51, 0.73, 30.39], [-13.47, 1.74, 29.96]], "relaxed_positions_A": [[-13.08, 0.49, 8.15], [-10.9, 1.73, 7.34], [-10.9, 3.06, 9.67], [-13.08, 4.61, 9.81], [-13.08, 0.02, 11.97], [-10.9, 1.57, 11.92], [-10.9, 3.08, 14.12], [-13.08, 4.62, 14.12], [-13.08, 0.0, 16.3], [-10.9, 1.54, 16.3], [-10.9, 3.08, 18.48], [-13.08, 4.62, 18.48], [-13.08, 0.0, 20.66], [-10.9, 1.54, 20.66], [-10.9, 3.08, 22.84], [-13.08, 4.62, 22.84], [-13.03, 6.08, 25.11], [-10.94, 1.58, 24.98], [-10.93, 3.16, 27.12], [-13.2, 4.67, 27.45], [-11.64, 3.63, 29.71], [-11.45, 1.0, 28.71], [-8.73, 0.49, 8.15], [-6.54, 1.73, 7.34], [-6.54, 3.06, 9.67], [-8.72, 4.61, 9.81], [-8.72, 0.02, 11.97], [-6.54, 1.57, 11.92], [-6.54, 3.08, 14.12], [-8.72, 4.62, 14.12], [-8.72, 0.0, 16.3], [-6.54, 1.54, 16.3], [-6.54, 3.08, 18.48], [-8.72, 4.62, 18.48], [-8.72, 0.0, 20.66], [-6.54, 1.54, 20.66], [-6.54, 3.08, 22.84], [-8.72, 4.62, 22.84], [-8.75, 0.1, 24.92], [-6.5, 1.45, 24.93], [-6.73, 3.06, 26.97], [-8.82, 4.8, 27.11], [-7.31, 4.99, 29.3], [-7.27, 1.98, 29.38], [-4.37, 0.49, 8.15], [-2.18, 1.73, 7.34], [-2.18, 3.06, 9.67], [-4.36, 4.61, 9.81], [-4.36, 0.02, 11.97], [-2.18, 1.57, 11.92], [-2.18, 3.08, 14.12], [-4.36, 4.62, 14.12], [-4.36, 0.0, 16.3], [-2.18, 1.54, 16.3], [-2.18, 3.08, 18.48], [-4.36, 4.62, 18.48], [-4.36, 0.0, 20.66], [-2.18, 1.54, 20.66], [-2.18, 3.08, 22.84], [-4.36, 4.62, 22.84], [-4.3, 6.11, 25.1], [-2.17, 1.58, 25.09], [-1.9, 2.91, 27.4], [-4.52, 4.51, 27.29], [-3.25, 3.53, 29.52], [-2.83, 0.71, 29.29], [-0.01, 0.49, 8.15], [-15.26, 1.73, 7.34], [-15.26, 3.06, 9.67], [-17.44, 4.61, 9.81], [-0.0, 0.02, 11.97], [-15.26, 1.57, 11.92], [-15.26, 3.08, 14.12], [-17.44, 4.62, 14.12], [0.0, 0.0, 16.3], [-15.26, 1.54, 16.3], [-15.26, 3.08, 18.48], [0.0, 4.62, 18.48], [-17.44, 0.0, 20.66], [-15.26, 1.54, 20.66], [-15.26, 3.08, 22.84], [-17.44, 4.62, 22.84], [-0.03, 6.18, 25.02], [-15.22, 1.39, 24.86], [-15.2, 3.04, 26.86], [-17.28, 4.65, 27.21], [-16.0, 5.18, 29.6], [-16.01, 1.8, 29.06], [-16.39, 4.38, 40.69], [-3.02, 4.17, 40.6], [-3.16, 2.41, 40.38], [-0.06, 5.73, 40.23], [-1.37, 4.42, 39.96], [-1.25, 0.79, 39.5], [-4.0, 4.33, 39.02], [-16.86, 5.39, 38.47], [-2.09, 2.77, 38.06], [-2.02, 0.94, 37.82], [-1.94, 5.27, 37.57], [-3.3, 3.98, 37.33], [-4.65, 2.69, 37.09], [-0.1, 3.72, 36.65], [-15.91, 5.72, 36.15], [-2.61, 3.63, 35.65], [-0.95, 5.66, 35.22], [-0.86, 3.83, 34.95], [-5.14, 3.53, 34.7], [-2.14, 0.71, 34.49], [-3.48, 5.56, 34.22], [-3.31, 1.99, 33.81], [-1.67, 3.97, 33.28], [-1.45, 0.37, 32.82], [-4.17, 3.9, 32.19], [-4.09, 2.06, 32.16], [-17.07, 4.91, 31.77], [-0.99, 3.64, 31.55], [-2.36, 2.31, 31.39], [-2.12, 4.98, 30.97], [-4.88, 2.03, 30.46], [-0.67, 3.36, 29.67], [-3.31, 5.92, 40.69], [-7.38, 5.71, 40.6], [-7.52, 3.95, 40.38], [-4.42, 1.11, 40.23], [-5.73, 5.96, 39.96], [-5.6, 2.34, 39.5], [-8.36, 5.87, 39.02], [-3.78, 0.76, 38.47], [-6.44, 4.31, 38.06], [-6.38, 2.48, 37.82], [-6.3, 0.65, 37.57], [-7.66, 5.52, 37.33], [-9.01, 4.23, 37.09], [-4.46, 5.26, 36.65], [-2.83, 1.1, 36.15], [-6.97, 5.17, 35.65], [-5.32, 1.03, 35.21], [-5.22, 5.36, 34.96], [-9.5, 5.07, 34.71], [-6.52, 2.25, 34.48], [-7.85, 0.94, 34.21], [-7.68, 3.53, 33.76], [-6.03, 5.48, 33.3], [-5.81, 1.88, 32.82], [-8.56, 5.44, 32.25], [-8.47, 3.61, 32.1], [-3.94, 0.21, 31.86], [-5.35, 5.18, 31.61], [-6.71, 3.8, 31.28], [-6.61, 0.24, 31.04], [-9.23, 3.7, 30.39], [-4.92, 5.14, 29.77], [-7.67, 1.3, 40.69], [-11.74, 1.09, 40.6], [-11.88, 5.49, 40.38], [-8.78, 2.65, 40.23], [-10.09, 1.34, 39.96], [-9.96, 3.88, 39.5], [-12.72, 1.25, 39.02], [-8.14, 2.3, 38.47], [-10.8, 5.86, 38.06], [-10.74, 4.02, 37.82], [-10.66, 2.19, 37.57], [-12.02, 0.9, 37.33], [-13.37, 5.77, 37.09], [-8.82, 0.64, 36.65], [-7.19, 2.64, 36.15], [-11.33, 0.55, 35.65], [-9.68, 2.57, 35.19], [-9.58, 0.74, 34.96], [-13.86, 0.45, 34.72], [-10.88, 3.81, 34.46], [-12.21, 2.5, 34.22], [-12.06, 5.05, 33.73], [-10.39, 0.85, 33.3], [-10.2, 3.44, 32.78], [-12.91, 0.85, 32.38], [-12.87, 5.23, 32.01], [-8.39, 1.77, 31.83], [-9.75, 0.5, 31.57], [-11.15, 5.4, 31.28], [-10.97, 1.78, 31.09], [-13.51, 5.21, 30.2], [-9.25, 0.12, 29.8], [-12.03, 2.84, 40.69], [-16.1, 2.63, 40.6], [-16.24, 0.87, 40.38], [-13.14, 4.19, 40.23], [-14.45, 2.88, 39.96], [-14.32, 5.42, 39.5], [-17.08, 2.79, 39.02], [-12.5, 3.85, 38.47], [-15.16, 1.23, 38.06], [-15.1, 5.56, 37.82], [-15.02, 3.73, 37.57], [-16.38, 2.44, 37.33], [-0.29, 1.15, 37.09], [-13.18, 2.18, 36.65], [-11.55, 4.18, 36.15], [-15.69, 2.09, 35.65], [-14.03, 4.12, 35.21], [-13.94, 2.29, 34.97], [-0.77, 2.0, 34.72], [-15.22, 5.33, 34.47], [-16.57, 4.05, 34.22], [-16.38, 0.44, 33.78], [-14.78, 2.45, 33.33], [-14.57, 4.98, 32.76], [-17.25, 2.43, 32.32], [-17.18, 0.59, 32.13], [-12.76, 3.39, 31.83], [-14.11, 2.08, 31.67], [-15.46, 0.74, 31.35], [-15.3, 3.32, 30.96], [-0.5, 0.75, 30.44], [-13.42, 1.73, 30.03]], "largest_force_eV_per_A": 0.036}, "notes_on_the_results": {"warnings": ["The joined cell has rearranged, moving an atom of Al in AlSb by 2.9 Å, and another search could end elsewhere."]}, "run_times": ["structure search with the learned potential PET-MAD and D3 (216 atoms): 570 s on 16 vCPUs (AMD EPYC).", "r²SCAN+rVV10 potentials and edges of a bulk crystal in our DFT code (2 atoms): 8 s on 16 vCPUs (AMD EPYC).", "HSE06 band edges of a bulk crystal in our DFT code (2 atoms): 15 s on 16 vCPUs (AMD EPYC).", "r²SCAN+rVV10 relaxation of a slab in our DFT code, 7 runs (88 to 216 atoms): 64 to 1,456 s each on 16 vCPUs (AMD EPYC).", "r²SCAN+rVV10 single point of a slab in our DFT code, 3 runs (216 atoms): 315 to 520 s each on 60 vCPUs (AMD EPYC, Intel Xeon).", "r²SCAN+rVV10 single point of a slab in our DFT code, 4 runs (88 to 128 atoms): 127 to 273 s each on 16 vCPUs (AMD EPYC)."]}